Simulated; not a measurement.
{"series": "The size of Zn on a site of Si in crystals with a gap, at the charge -2", "what_changes": "the host", "about": "These values are gathered from the members' own records, and the series may have further members that aren't given here. A pair of members is compared in the methods that have both. The methods disagree on it if two put it in opposite orders, each by more than any stated margin, and it's otherwise too close to tell if one is within that margin. Signs are counted likewise. A percentage is null where the mean size is within the margin. Agreement between methods doesn't show that they're right.", "quantities": [{"quantity": "the relaxation volume with the Fermi level tied to the valence band's edge, in Å³", "methods_and_checks": ["Plane-wave PAW DFT, from supercells' stresses, with each method on its own lattice. Against measurements, and as a share of their mean size, HSE06 missed the volumes of 12 dopants in Si, Ge, GaAs and diamond by 20% on average, the pressure shifts of 16 levels in Si, Ge, GaAs and InP by 19%, and the traceless dipoles of 6 defects in Si and diamond by 26%, with every clear sign right. Most of those levels' shifts are largely the band's own. No other host was checked, and so no oxide or nitride."], "members": [{"member": "3C-SiC", "HSE06": 6.0, "DD-r²SCAN": 5.9, "r²SCAN": 5.6}, {"member": "4H-SiC", "HSE06": 5.9, "DD-r²SCAN": 5.8, "r²SCAN": 5.5}, {"member": "SiGe ordered as zinc blende", "HSE06": 3.8, "DD-r²SCAN": 3.0, "r²SCAN": 2.7}, {"member": "orthorhombic Si2N2O", "HSE06": 14.4, "DD-r²SCAN": 14.5, "r²SCAN": 15.4, "HSEsol": 14.4}, {"member": "silicon", "HSE06": 2.2, "DD-r²SCAN": 1.3, "r²SCAN": 1.0}, {"member": "α-quartz", "note": "This volume may depend on the supercell."}, {"member": "β-Si3N4", "HSE06": 9.4, "DD-r²SCAN": 9.2, "r²SCAN": 9.3}]}]}